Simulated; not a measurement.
{"material": "P6₃/mmc CuAlO₂(10-10) on P-4m2 AlInAs₂(001) [zincblende (100)]", "family": "junctions of semiconductors and insulators", "design": {"substrate": "AlInAs2", "film": "CuAlO2 P6_3/mmc", "fit": 1}, "method": "One abrupt interface between two stoichiometric slabs in vacuum, at 0 K, with the film strained to the substrate. Indices are on the axes of each space group's standard setting. Each crystal was relaxed beforehand in r²SCAN+rVV10 in VASP. The learned potential PET-MAD ranked its faces and endings, and with D3 chose the arrangement, and but for magnetic metals and some other magnets set the film's thinning and inner displacements and each slab's far face, which DFT holds as they are. r²SCAN+rVV10 in our DFT code (PAW, 480 eV, dipole correction) relaxed up to 6 Å on each side of the interface, and the same atoms of each slab alone, for up to three pairs of endings. The values are those of the pair with the highest work of separation less the cost of its two cuts, which is the potential's less what the bare slabs gain in DFT. Band edges are those of the unstrained bulk crystals in HSE06, plus any spin–orbit shift from r²SCAN in VASP, lined up by the atoms' potentials in each slab's middle, and followed to the interface along any field there.", "check_against_measurements": {"summary": "The valence offsets were compared with published measurements on 103 pairs, whatever face was measured, and the conduction offsets on 40, many of them derived from measured gaps. They were 0.91 and 0.93 eV off (root mean square). Half of the valence offsets were within 0.38 eV, but 19 missed by over 1 eV, and the worst by 3.9 eV. Sorted afterwards, those with a face that is said to be made neutral by a partly filled plane, or with a warning of a field, did no better than predicting no change, and those with a gap of over 6 eV were about 1.2 eV off. The work and the dipole are unchecked. About a fifth of the library was added after this comparison: most of its magnets, ordered alloys and semimetals, every crystal of over 24 atoms, and those with Pr, Nd or a noble gas.", "properties": {"valence offset": {"bar": "missed, with a mean error in a change of 0.92 eV, against a bar of 0.35 and 1.76 for predicting no change", "least_change_taken_as_resolved": "0.95 eV"}, "conduction offset": {"bar": "missed, with a mean error in a change of 0.70 eV, against a bar of 0.35 and 1.42 for predicting no change", "least_change_taken_as_resolved": "0.95 eV"}}}, "warnings": ["Under this face, AlInAs₂'s ordered cell has planes with unlike shares of In and Al, where a random alloy's are alike. So its bare levels and the values belong to this ordering and ending, and needn't be the alloy's.", "AlInAs₂ is a small ordered cell, which stands for a crystal whose mixed atoms are usually disordered. Its gap and band edges may differ from a random one's by a few tenths of an eV.", "Nothing tests how far the two crystals would react in time, or whether this interface could be grown. Other faces, endings or oxygen contents can give very different values."], "caution": "Some of these results are doubtful; see the notes after them.", "substrate": {"formula": "AlInAs2", "space_group": "P-4m2", "lattice_lengths_A": [4.14, 4.14, 5.898], "face": "(001)", "cells_in_the_ending": 2, "outer_planes_before_relaxing": "In, As₂ at 1.6 Å, Al₂ at 2.9 Å", "on_the_relaxed_bare_face": "each element's outermost atom lies at a depth of 0.0 Å for In, 0.3 Å for As and 1.7 Å for Al", "hse06_gap_eV": 1.4, "r2scan_rvv10_gap_without_spin_orbit_coupling_eV": 1.22, "spin_orbit_coupling_included": true, "bare_ionisation_energy_eV": 4.9, "bare_electron_affinity_eV": 3.51}, "film": {"formula": "CuAlO2", "space_group": "P6_3/mmc", "lattice_lengths_A": [2.834, 2.834, 11.297], "face": "(10-10)", "cells_in_the_ending": 1, "outer_planes_before_relaxing": "CuO₂, Al₂ at 0.8 Å, CuO₂ at 1.6 Å, CuO₂ at 2.5 Å", "on_the_relaxed_bare_face": "each element's outermost atom lies at a depth of 0.0 Å for O, 0.0 Å for Cu and 0.8 Å for Al", "note": "The lattice lengths are the unstrained crystal's, and the bare levels the strained film's.", "hse06_gap_eV": 3.5, "r2scan_rvv10_gap_without_spin_orbit_coupling_eV": 2.26, "spin_orbit_coupling_included": true, "bare_ionisation_energy_eV": 5.91, "bare_electron_affinity_eV": 2.4}, "fit": "2 cells of CuAlO₂(10-10) on 4 of AlInAs₂(001), with [1-210] along [110], in 68.6 Å² and 192 atoms; the film is strained by +3.6% and +3.3% in the plane and −1.7% along its normal", "values": {"valence_offset_eV": -1.56, "conduction_offset_eV": 0.55, "work_of_separation_J_per_m2": 0.51, "shortest_distance_across_A": 2.34, "interface_dipole_eV": -0.56, "alignment": "straddling (type I), with the lower conduction edge in AlInAs₂ and the higher valence edge in AlInAs₂"}, "standard_errors": {}, "definitions": {"valence_offset_eV": "The film's valence edge less the substrate's.", "conduction_offset_eV": "The film's conduction edge less the substrate's.", "work_of_separation_J_per_m2": "The energy to part the interface into two relaxed slabs, with the film still strained.", "shortest_distance_across_A": "The shortest distance between an atom of the substrate and one of the film.", "interface_dipole_eV": "How far joining raises the film's levels against the substrate's, from where a common vacuum level puts them."}, "search": ["the learned potential PET-MAD, with D3's dispersion, relaxed 32 placings, and has a work of separation of 0.50 J/m² for this one", "AlInAs₂(001) is made neutral by a partly filled outer plane, and ends, before relaxing and in 2 cells of its face, in In, As₂ at 1.6 Å, Al₂ at 2.9 Å", "CuAlO₂ ends, before relaxing and in one cell of its face, in CuO₂, Al₂ at 0.8 Å, CuO₂ at 1.6 Å, CuO₂ at 2.5 Å", "AlInAs₂'s indices are on its ordered cell's axes, and its (001) is the (100) face of its parent zincblende"], "other_endings": [], "bonding": "shortest distance across 2.34 Å (O–In, the film's atom first); contacts within 1.17 times their covalent radii and 0.7 Å of both atoms' shortest: O–In 2.9 per nm² at 2.34 Å", "structure": {"cell_A": [[4.14, 4.14, 0.0], [-8.28, 8.28, 0.0], [0.0, 0.0, 56.0]], "symbols": "In As As Al Al As As In In As As Al Al As As In In As As Al Al As As In In As As Al Al As As In In As As Al Al As As In In As As Al Al As As In In As As Al Al As As In In As As Al Al As As In Cu O O Al Al Cu O O Cu O O Al Al Cu O O Cu O O Al Al Cu O O Cu O O Al Al Cu O O Cu O O Al Al Cu O O Cu O O Al Al Cu O O Cu O O Al Al Cu O O Cu O O Al Al Cu O O Cu O O Al Al Cu O O Cu O O Al Al Cu O O Cu O O Al Al Cu O O Cu O O Al Al Cu O O Cu O O Al Al Cu O O Cu O O Al Al Cu O O Cu O O Al Al Cu O O Cu O O Al Al Cu O O", "substrate_atoms": 64, "positions_from_the_learned_potential_A": [[-0.0, 0.01, 7.06], [0.0, 5.82, 7.26], [-0.0, 2.47, 7.26], [-6.21, 10.35, 8.69], [2.07, 6.21, 8.69], [2.09, 4.14, 10.06], [-2.09, 4.14, 10.06], [0.0, 0.0, 11.66], [0.0, 4.14, 11.66], [0.0, 6.21, 13.26], [0.0, 2.07, 13.26], [2.07, 2.07, 14.61], [2.07, 6.21, 14.61], [2.07, 4.14, 15.96], [-2.07, 4.14, 15.96], [0.0, 0.0, 17.56], [0.0, 4.14, 17.56], [0.0, 6.21, 19.16], [0.0, 2.07, 19.16], [2.07, 2.07, 20.51], [2.07, 6.21, 20.51], [2.07, 4.14, 21.86], [-2.07, 4.14, 21.86], [0.0, 0.0, 23.46], [0.0, 4.14, 23.46], [0.06, 6.18, 25.0], [0.04, 2.08, 25.1], [-6.21, 10.35, 26.57], [-2.05, 2.08, 26.44], [2.36, 4.21, 27.99], [-2.55, 4.23, 27.65], [-0.13, 4.38, 28.26], [-4.14, 4.15, 7.06], [-4.14, 9.96, 7.26], [-4.14, 6.61, 7.26], [-2.07, 6.21, 8.69], [-2.07, 10.35, 8.69], [-2.05, 8.28, 10.06], [-6.23, 8.28, 10.06], [-4.14, 4.14, 11.66], [-4.14, 8.28, 11.66], [-4.14, 10.35, 13.26], [-4.14, 6.21, 13.26], [-2.07, 6.21, 14.61], [-2.07, 10.35, 14.61], [-2.07, 8.28, 15.96], [-6.21, 8.28, 15.96], [-4.14, 4.14, 17.56], [-4.14, 8.28, 17.56], [-4.14, 10.35, 19.16], [-4.14, 6.21, 19.16], [-2.07, 6.21, 20.51], [-2.07, 10.35, 20.51], [-2.07, 8.28, 21.86], [-6.21, 8.28, 21.86], [-4.14, 4.14, 23.46], [-4.14, 8.28, 23.46], [-4.18, 10.34, 25.1], [-4.2, 6.24, 25.0], [-2.07, 6.21, 26.23], [-2.09, 10.35, 26.44], [-1.6, 8.19, 27.65], [-6.51, 8.21, 27.98], [-4.01, 8.01, 28.25], [-7.23, 9.31, 48.93], [-0.29, 2.36, 48.94], [-5.9, 7.98, 48.94], [0.19, 3.95, 48.17], [-4.31, 8.46, 48.18], [-1.02, 7.24, 47.37], [0.36, 5.86, 47.49], [-2.41, 8.62, 47.5], [-6.2, 10.34, 46.5], [0.72, 3.42, 46.5], [-4.84, 8.98, 46.5], [-1.04, 3.12, 45.77], [-5.14, 7.22, 45.77], [-2.06, 6.21, 44.99], [-0.7, 4.85, 44.98], [-3.41, 7.56, 44.98], [-7.23, 9.31, 44.16], [-0.33, 2.4, 44.15], [-5.85, 7.93, 44.15], [0.01, 4.13, 43.35], [-4.13, 8.27, 43.35], [-1.02, 7.24, 42.55], [0.35, 5.88, 42.55], [-2.39, 8.6, 42.55], [-6.19, 10.35, 41.75], [0.72, 3.42, 41.75], [-4.83, 8.99, 41.75], [-1.02, 3.1, 40.94], [-5.16, 7.24, 40.94], [-2.06, 6.21, 40.13], [-0.69, 4.85, 40.14], [-3.42, 7.56, 40.14], [-7.23, 9.31, 39.34], [-0.32, 2.39, 39.33], [-5.86, 7.95, 39.34], [0.01, 4.13, 38.53], [-4.13, 8.27, 38.53], [-1.02, 7.24, 37.72], [0.35, 5.88, 37.72], [-2.39, 8.6, 37.73], [-6.19, 10.35, 36.93], [0.72, 3.42, 36.92], [-4.83, 8.99, 36.92], [-1.02, 3.1, 36.12], [-5.16, 7.24, 36.12], [-2.06, 6.2, 35.31], [-0.68, 4.83, 35.31], [-3.43, 7.58, 35.31], [-7.23, 9.31, 34.48], [-0.31, 2.39, 34.48], [-5.88, 7.95, 34.48], [0.03, 4.12, 33.7], [-4.15, 8.29, 33.7], [-1.02, 7.23, 32.94], [0.34, 5.87, 32.94], [-2.38, 8.58, 32.94], [-6.2, 10.34, 32.12], [0.7, 3.44, 31.98], [-4.82, 8.96, 31.98], [-1.19, 3.23, 31.31], [-5.07, 7.09, 31.3], [-2.06, 6.21, 30.43], [-0.66, 4.84, 30.46], [-3.46, 7.57, 30.46], [-5.16, 11.38, 48.93], [1.78, 4.43, 48.94], [-3.83, 10.05, 48.94], [-1.88, 1.88, 48.17], [-6.38, 6.39, 48.18], [-3.09, 5.17, 47.37], [-1.71, 3.79, 47.49], [-4.48, 6.55, 47.5], [-8.27, 8.27, 46.5], [-1.35, 1.35, 46.5], [-6.91, 6.91, 46.5], [1.03, 5.19, 45.77], [-3.07, 9.29, 45.77], [-4.13, 4.14, 44.99], [-2.77, 2.78, 44.98], [-5.48, 5.49, 44.98], [-5.16, 11.38, 44.16], [1.74, 4.47, 44.15], [-3.78, 10.0, 44.15], [-2.06, 2.06, 43.35], [-6.2, 6.2, 43.35], [-3.09, 5.17, 42.55], [-1.72, 3.81, 42.55], [-4.46, 6.53, 42.55], [-8.26, 8.28, 41.75], [2.79, 5.49, 41.75], [-6.9, 6.92, 41.75], [1.05, 5.17, 40.94], [-3.09, 9.31, 40.94], [-4.13, 4.14, 40.13], [-2.76, 2.78, 40.14], [-1.35, 9.63, 40.14], [-5.16, 11.38, 39.34], [1.75, 4.46, 39.33], [-3.79, 10.02, 39.34], [-2.06, 2.06, 38.53], [-6.2, 6.2, 38.53], [-3.09, 5.17, 37.72], [-1.72, 3.81, 37.72], [-4.46, 6.53, 37.73], [-8.26, 8.28, 36.93], [2.79, 5.49, 36.92], [-6.9, 6.92, 36.92], [1.05, 5.17, 36.12], [-3.09, 9.31, 36.12], [-4.12, 4.14, 35.31], [-2.75, 2.76, 35.31], [-5.5, 5.51, 35.3], [-5.16, 11.38, 34.48], [1.76, 4.45, 34.48], [-3.8, 10.02, 34.48], [-2.04, 2.05, 33.71], [-6.21, 6.22, 33.71], [-3.09, 5.18, 32.95], [-1.73, 3.83, 32.95], [-4.45, 6.53, 32.94], [-8.27, 8.27, 32.1], [-1.36, 1.37, 32.0], [-2.76, 11.03, 32.0], [0.96, 5.31, 31.3], [-2.93, 9.17, 31.31], [-4.13, 4.13, 30.35], [-2.78, 2.78, 30.53], [-5.48, 5.49, 30.53]], "relaxed_positions_A": [[-0.0, 0.01, 7.06], [0.0, 5.82, 7.26], [-0.0, 2.47, 7.26], [-6.21, 10.35, 8.69], [2.07, 6.21, 8.69], [2.09, 4.14, 10.06], [-2.09, 4.14, 10.06], [0.0, 0.0, 11.66], [0.0, 4.14, 11.66], [0.0, 6.21, 13.26], [0.0, 2.07, 13.26], [2.07, 2.07, 14.61], [2.07, 6.21, 14.61], [2.07, 4.14, 15.96], [-2.07, 4.14, 15.96], [0.0, 0.0, 17.56], [0.0, 4.14, 17.56], [0.0, 6.21, 19.16], [0.0, 2.07, 19.16], [2.07, 2.07, 20.51], [2.07, 6.21, 20.51], [2.07, 4.14, 21.86], [-2.07, 4.14, 21.86], [0.0, 0.0, 23.46], [0.0, 4.14, 23.46], [0.06, 6.18, 25.0], [0.04, 2.08, 25.11], [-6.21, 10.35, 26.58], [-2.05, 2.08, 26.44], [2.36, 4.2, 28.03], [-2.54, 4.24, 27.66], [-0.13, 4.39, 28.24], [-4.14, 4.15, 7.06], [-4.14, 9.96, 7.26], [-4.14, 6.61, 7.26], [-2.07, 6.21, 8.69], [-2.07, 10.35, 8.69], [-2.05, 8.28, 10.06], [-6.23, 8.28, 10.06], [-4.14, 4.14, 11.66], [-4.14, 8.28, 11.66], [-4.14, 10.35, 13.26], [-4.14, 6.21, 13.26], [-2.07, 6.21, 14.61], [-2.07, 10.35, 14.61], [-2.07, 8.28, 15.96], [-6.21, 8.28, 15.96], [-4.14, 4.14, 17.56], [-4.14, 8.28, 17.56], [-4.14, 10.35, 19.16], [-4.14, 6.21, 19.16], [-2.07, 6.21, 20.51], [-2.07, 10.35, 20.51], [-2.07, 8.28, 21.86], [-6.21, 8.28, 21.86], [-4.14, 4.14, 23.46], [-4.14, 8.28, 23.46], [-4.18, 10.34, 25.11], [-4.2, 6.24, 25.0], [-2.07, 6.21, 26.22], [-2.09, 10.34, 26.44], [-1.59, 8.18, 27.65], [-6.5, 8.22, 28.03], [-4.0, 8.02, 28.24], [-7.24, 9.31, 48.9], [-0.29, 2.36, 48.91], [-5.91, 7.98, 48.91], [0.19, 3.95, 48.15], [-4.31, 8.46, 48.15], [-1.02, 7.24, 47.34], [0.36, 5.86, 47.47], [-2.41, 8.62, 47.47], [-6.2, 10.35, 46.47], [0.72, 3.42, 46.47], [-4.84, 8.98, 46.47], [-1.05, 3.12, 45.75], [-5.15, 7.22, 45.75], [-2.06, 6.21, 44.96], [-0.71, 4.85, 44.95], [-3.41, 7.56, 44.96], [-7.23, 9.31, 44.13], [-0.33, 2.41, 44.13], [-5.86, 7.93, 44.13], [0.01, 4.13, 43.32], [-4.13, 8.27, 43.33], [-1.02, 7.24, 42.52], [0.34, 5.88, 42.52], [-2.39, 8.6, 42.52], [-6.2, 10.35, 41.72], [0.71, 3.42, 41.72], [-4.83, 8.99, 41.72], [-1.02, 3.1, 40.91], [-5.16, 7.24, 40.92], [-2.06, 6.21, 40.11], [-0.69, 4.85, 40.11], [-3.43, 7.56, 40.11], [-7.23, 9.31, 39.31], [-0.32, 2.39, 39.31], [-5.86, 7.95, 39.31], [0.01, 4.13, 38.5], [-4.13, 8.27, 38.5], [-1.02, 7.24, 37.7], [0.34, 5.88, 37.7], [-2.39, 8.6, 37.7], [-6.2, 10.35, 36.9], [0.71, 3.42, 36.9], [-4.83, 8.99, 36.9], [-1.02, 3.1, 36.09], [-5.16, 7.24, 36.09], [-2.06, 6.2, 35.28], [-0.68, 4.83, 35.29], [-3.44, 7.58, 35.29], [-7.23, 9.31, 34.46], [-0.31, 2.39, 34.47], [-5.88, 7.95, 34.47], [0.03, 4.12, 33.67], [-4.15, 8.29, 33.67], [-1.01, 7.23, 32.9], [0.34, 5.87, 32.92], [-2.39, 8.58, 32.94], [-6.2, 10.34, 32.08], [0.7, 3.44, 31.97], [-4.82, 8.97, 31.97], [-1.19, 3.24, 31.3], [-5.08, 7.1, 31.28], [-2.06, 6.2, 30.45], [-0.66, 4.85, 30.47], [-3.46, 7.56, 30.47], [-5.17, 11.38, 48.9], [1.78, 4.43, 48.91], [-3.84, 10.05, 48.91], [-1.88, 1.88, 48.15], [-6.38, 6.39, 48.15], [-3.09, 5.17, 47.34], [-1.71, 3.79, 47.47], [-4.48, 6.55, 47.47], [-8.27, 8.28, 46.47], [-1.35, 1.35, 46.47], [-6.91, 6.92, 46.47], [1.02, 5.19, 45.75], [-3.08, 9.29, 45.75], [-4.13, 4.14, 44.96], [-2.78, 2.78, 44.95], [-5.48, 5.49, 44.96], [-5.16, 11.38, 44.13], [1.74, 4.48, 44.13], [-3.79, 10.0, 44.13], [-2.06, 2.06, 43.32], [-6.2, 6.2, 43.33], [-3.09, 5.17, 42.52], [-1.72, 3.81, 42.52], [-4.46, 6.53, 42.52], [-8.27, 8.28, 41.72], [2.78, 5.49, 41.72], [-6.9, 6.92, 41.72], [1.05, 5.17, 40.91], [-3.09, 9.31, 40.92], [-4.13, 4.14, 40.11], [-2.76, 2.78, 40.11], [-1.36, 9.63, 40.11], [-5.16, 11.38, 39.31], [1.75, 4.46, 39.31], [-3.79, 10.02, 39.31], [-2.06, 2.06, 38.5], [-6.2, 6.2, 38.5], [-3.09, 5.17, 37.7], [-1.72, 3.81, 37.7], [-4.46, 6.53, 37.7], [-8.27, 8.28, 36.9], [2.78, 5.49, 36.9], [-6.9, 6.92, 36.9], [1.05, 5.17, 36.09], [-3.09, 9.31, 36.09], [-4.13, 4.13, 35.28], [-2.75, 2.76, 35.29], [-5.5, 5.51, 35.29], [-5.16, 11.38, 34.46], [1.76, 4.45, 34.47], [-3.81, 10.02, 34.47], [-2.04, 2.05, 33.68], [-6.22, 6.22, 33.68], [-3.1, 5.18, 32.9], [-1.73, 3.83, 32.94], [-4.46, 6.54, 32.92], [-8.27, 8.27, 32.09], [-1.35, 1.38, 32.0], [-2.77, 11.03, 32.0], [0.96, 5.31, 31.28], [-2.93, 9.16, 31.3], [-4.13, 4.14, 30.38], [-2.78, 2.78, 30.54], [-5.48, 5.49, 30.54]], "largest_force_eV_per_A": 0.041}, "notes_on_the_results": {"warnings": ["AlInAs₂'s bare levels, and so the dipole, are those of its partly filled plane, and may be far from a real surface's. So may the line-up, where the crystals hardly bond.", "Alone, the slab of AlInAs₂ has rearranged, moving an atom of In by 1.2 Å, much as in the joined cell. Its bare levels are that slab's, and the work is measured against it."]}, "run_times": ["structure search with the learned potential PET-MAD and D3 (192 atoms): 457 s on 16 vCPUs (AMD EPYC).", "r²SCAN+rVV10 potentials and edges of a bulk crystal in our DFT code, 2 runs (4 to 8 atoms): 4 to 6 s each on 16 vCPUs (AMD EPYC, Intel Xeon).", "HSE06 band edges of a bulk crystal in our DFT code, 2 runs (4 to 8 atoms): 7 to 10 s each on 16 vCPUs (AMD EPYC, Intel Xeon).", "r²SCAN+rVV10 relaxation of a slab in our DFT code, 3 runs (64 to 192 atoms): 104 to 1,114 s each on 16 vCPUs (AMD EPYC).", "r²SCAN+rVV10 single point of a slab in our DFT code, 3 runs (64 to 192 atoms): 36 to 195 s each on 16 vCPUs (AMD EPYC)."]}